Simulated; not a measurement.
{"formula": "CsLi2TaSe4", "space_group": "Ama2", "property": "effective masses", "method": {"name": "r²SCAN+rVV10 without spin–orbit coupling or phonons, as the bare bands' conductivity masses, averaged over each edge's carriers at 300 K", "program": "The DFT code and BoltzTraP2 26.3.1", "known_error": "In our tests against HSE06 with spin–orbit coupling, r²SCAN's mean masses were 8% off for the electrons of 12 semiconductors and 13% off for the holes of nine, which were mostly too light."}, "notes": ["A carrier's mass is the harmonic mean over directions.", "The distance to the next band is the least at one k-point, among the states within 0.1 eV of the edge.", "Spin–orbit coupling on its heavy atoms can change the masses markedly.", "Coordinates of k are in the reciprocal axes of the conventional cell.", "The remaining notes are on the crystal's structure and ground state.", "The gap in r²SCAN+rVV10 is typically 20 to 30% too narrow, by our tests."], "values": {"electron_mass_mₑ": 2.0, "electron_masses_by_direction_mₑ": {"along c": 1.3, "along a": 2.3, "along b": 3.9}, "electron_density_of_states_mass_mₑ": 2.2, "effective_density_of_conduction_states_at_300_K_per_cm3": 8e+19, "conduction_bottom_at": "Γ", "distance_to_the_next_conduction_band_eV": 0.0, "hole_mass_mₑ": 1.3, "hole_masses_by_direction_mₑ": {"along b": 1.1, "along a": 1.1, "along c": 2.0}, "hole_density_of_states_mass_mₑ": 1.3, "effective_density_of_valence_states_at_300_K_per_cm3": 3.7e+19, "valence_top_at": "zone-boundary point k = (0, 1, 0)", "distance_to_the_next_valence_band_eV": 0.4}, "structure": {"cell": {"a": 7.947, "b": 19.918, "c": 6.15}, "sites": [["Cs", "4b", 0.25, 0.1819, 0], ["Li", "4a", 0, 0, 0.3112], ["Li", "4b", 0.25, 0.3943, 0.2543], ["Ta", "4b", 0.25, 0.3829, 0.755], ["Se", "4b", 0.25, 0.2915, 0.5071], ["Se", "4b", 0.25, 0.4858, 0.5482], ["Se", "8c", 0.0057, 0.3823, 0.9841]], "relaxed_in": "r²SCAN+rVV10", "starting_structure": "a guess, made by putting other elements into another crystal's structure, and relaxing or resizing it with learned potentials"}, "ground_state": {"method": "r²SCAN+rVV10", "program": "dft", "energy_above_hull_meV_per_atom": 10, "magnetic_order": "none"}, "run_times": {"this_property": ["r²SCAN+rVV10 single point with band energies, 5 runs (16 atoms, 24 k-points): from 21 s (bands at 34 k-points) to 78 s (bands at 320 k-points) on 16 vCPUs (Intel Xeon), summing to 3.7 min.", "BoltzTraP2, band interpolation and Boltzmann transport (16 atoms, 8 bands, 313 irreducible k-points): 3 s on 4 vCPUs (AMD EPYC).", "Together these used 60 vCPU-minutes."]}}